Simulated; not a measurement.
{"material": "R-3m NiBr₂(0001) on R-3m SrCeN₂(10-14)", "family": "junctions of semiconductors and insulators", "design": {"substrate": "SrCeN2", "film": "NiBr2", "fit": 1}, "method": "One abrupt interface between two stoichiometric slabs in vacuum, at 0 K, with the film strained to the substrate. Indices are on the axes of each space group's standard setting. Each crystal was relaxed beforehand in r²SCAN+rVV10 in VASP. The learned potential PET-MAD ranked its faces and endings, and with D3 chose the arrangement, and but for magnetic metals and some other magnets set the film's thinning and inner displacements and each slab's far face, which DFT holds as they are. r²SCAN+rVV10 in our DFT code (PAW, 480 eV, dipole correction) relaxed up to 6 Å on each side of the interface, and the same atoms of each slab alone, for up to three pairs of endings. The values are those of the pair with the highest work of separation less the cost of its two cuts, which is the potential's less what the bare slabs gain in DFT. Band edges are those of the unstrained bulk crystals in HSE06, plus any spin–orbit shift from r²SCAN in VASP, lined up by the atoms' potentials in each slab's middle, and followed to the interface along any field there.", "check_against_measurements": {"summary": "The valence offsets were compared with published measurements on 103 pairs, whatever face was measured, and the conduction offsets on 40, many of them derived from measured gaps. They were 0.91 and 0.93 eV off (root mean square). Half of the valence offsets were within 0.38 eV, but 19 missed by over 1 eV, and the worst by 3.9 eV. Sorted afterwards, those with a face that is said to be made neutral by a partly filled plane, or with a warning of a field, did no better than predicting no change, and those with a gap of over 6 eV were about 1.2 eV off. The work and the dipole are unchecked. About a fifth of the library was added after this comparison: most of its magnets, ordered alloys and semimetals, every crystal of over 24 atoms, and those with Pr, Nd or a noble gas.", "properties": {"valence offset": {"bar": "missed, with a mean error in a change of 0.92 eV, against a bar of 0.35 and 1.76 for predicting no change", "least_change_taken_as_resolved": "0.95 eV"}, "conduction offset": {"bar": "missed, with a mean error in a change of 0.70 eV, against a bar of 0.35 and 1.42 for predicting no change", "least_change_taken_as_resolved": "0.95 eV"}}}, "known_limit": "Our DFT code often warns that a k-mesh, which is shifted off Γ, lacks the crystal's symmetry. For 107 bulk crystals with that warning, the HSE06 gaps were within 0.1 eV of VASP's. Its effect on the slabs is untested.", "warnings": ["HSE06 can miss a magnet's gap by over 1 eV. It makes those of iron(III)'s and chromium(III)'s oxides too wide, and those of manganese(II)'s compounds too narrow.", "Nothing tests how far the two crystals would react in time, or whether this interface could be grown. Other faces, endings or oxygen contents can give very different values."], "caution": "Some of these results are doubtful; see the notes after them.", "substrate": {"formula": "SrCeN2", "space_group": "R-3m", "lattice_lengths_A": [3.631, 3.631, 17.903], "face": "(10-14)", "cells_in_the_ending": 1, "outer_planes_before_relaxing": "SrCeN₂, SrCeN₂ at 2.7 Å", "on_the_relaxed_bare_face": "each element's outermost atom lies at a depth of 0.0 Å for Sr, 0.1 Å for N and 0.1 Å for Ce", "hse06_gap_eV": 1.97, "r2scan_rvv10_gap_without_spin_orbit_coupling_eV": 1.41, "spin_orbit_coupling_included": true, "bare_ionisation_energy_eV": 3.55, "bare_electron_affinity_eV": 1.58}, "film": {"formula": "NiBr2", "space_group": "R-3m", "lattice_lengths_A": [3.643, 3.643, 18.213], "face": "(0001)", "cells_in_the_ending": 1, "outer_planes_before_relaxing": "Br, Ni at 1.4 Å, Br at 2.8 Å", "on_the_relaxed_bare_face": "each element's outermost atom lies at a depth of 0.0 Å for Br and 1.4 Å for Ni", "note": "The lattice lengths are the unstrained crystal's, and the bare levels the strained film's.", "hse06_gap_eV": 3.28, "r2scan_rvv10_gap_without_spin_orbit_coupling_eV": 1.82, "spin_orbit_coupling_included": true, "bare_ionisation_energy_eV": 7.13, "bare_electron_affinity_eV": 3.85}, "fit": "7 cells of NiBr₂(0001) on 3 of SrCeN₂(10-14), with [11-20] along [1-210], in 79.5 Å² and 171 atoms; the film is strained by +3.6% and −4.7% in the plane and +0.6% along its normal", "values": {"valence_offset_eV": -1.77, "conduction_offset_eV": -0.46, "work_of_separation_J_per_m2": 0.55, "shortest_distance_across_A": 3.29, "interface_dipole_eV": 1.81, "alignment": "staggered (type II), with the lower conduction edge in NiBr₂ and the higher valence edge in SrCeN₂"}, "standard_errors": {}, "definitions": {"valence_offset_eV": "The film's valence edge less the substrate's.", "conduction_offset_eV": "The film's conduction edge less the substrate's.", "work_of_separation_J_per_m2": "The energy to part the interface into two relaxed slabs, with the film still strained.", "shortest_distance_across_A": "The shortest distance between an atom of the substrate and one of the film.", "interface_dipole_eV": "How far joining raises the film's levels against the substrate's, from where a common vacuum level puts them."}, "search": ["the learned potential PET-MAD, with D3's dispersion, relaxed 32 placings, and has a work of separation of 0.66 J/m² for this one", "SrCeN₂ ends, before relaxing and in one cell of its face, in SrCeN₂, SrCeN₂ at 2.7 Å", "NiBr₂ ends, before relaxing and in one cell of its face, in Br, Ni at 1.4 Å, Br at 2.8 Å", "the potential has no spin, and was given Mg in place of Ni", "in the search, magnetic NiBr₂ kept its bulk's structure throughout"], "other_endings": [], "bonding": "shortest distance across 3.29 Å (Br–Ce, the film's atom first); contacts within 1.17 times their covalent radii and 0.7 Å of both atoms' shortest: Br–Ce 5.0 per nm² at 3.29–3.69 Å, Br–Sr 6.3 per nm² at 3.36–3.64 Å", "magnetism": ["bulk NiBr₂ is antiferromagnetic, with 1.5 µB on Ni, which came lowest from 4 collinear starts in VASP's r²SCAN before it was relaxed, by 5 meV for each magnetic atom; longer and non-collinear orders weren't tried, and the real crystal's may differ", "in our DFT code's spheres, which differ from VASP's, its magnetic atoms nearest the interface have 1.4 to 1.5 µB on Ni, against 1.5 µB on Ni at the bare face; inside the slab they have 1.5 µB on Ni", "NiBr₂'s cells are counted as magnetic ones, and its slab's moments needn't cancel", "NiBr₂'s spin–orbit shifts are for one arbitrary direction of its spins", "with spins started as in the bulk, the joined cell has 13.8 µB, and its parts 14.0"], "moments_of_the_structures_atoms_bohr_magnetons": [0.0, 0.0, -0.0, 0.0, 0.0, 0.0, 0.0, 0.0, 0.0, 0.0, -0.0, 0.0, 0.0, 0.0, 0.0, 0.0, 0.0, 0.0, -0.0, 0.0, 0.0, 0.0, 0.0, 0.0, 0.01, 0.0, -0.0, 0.03, 0.02, 0.0, 0.01, 0.03, 0.09, -0.0, -0.01, 0.08, 0.0, 0.0, -0.0, 0.0, 0.0, 0.0, 0.0, 0.0, 0.0, 0.0, -0.0, 0.0, 0.0, 0.0, 0.0, 0.0, 0.0, 0.0, -0.0, 0.0, 0.0, 0.0, 0.0, 0.0, 0.01, 0.0, -0.0, 0.03, 0.02, 0.0, 0.01, 0.02, 0.07, -0.0, -0.01, 0.09, 0.0, 0.0, -0.0, 0.0, 0.0, 0.0, 0.0, 0.0, 0.0, 0.0, -0.0, 0.0, 0.0, 0.0, 0.0, 0.0, 0.0, 0.0, -0.0, 0.0, 0.0, 0.0, 0.0, 0.0, 0.01, 0.0, -0.0, 0.03, 0.02, 0.0, 0.02, 0.02, 0.09, -0.0, -0.01, 0.07, 0.17, 1.53, 0.17, -0.17, -1.53, -0.17, 0.16, 1.47, 0.14, 0.17, 1.53, 0.17, -0.17, -1.53, -0.17, 0.16, 1.44, 0.13, 0.17, 1.53, 0.17, -0.17, -1.53, -0.17, 0.16, 1.47, 0.15, 0.17, 1.53, 0.17, -0.17, -1.53, -0.17, 0.16, 1.46, 0.13, 0.17, 1.53, 0.17, -0.17, -1.53, -0.17, 0.15, 1.46, 0.14, 0.17, 1.53, 0.17, -0.17, -1.53, -0.17, 0.15, 1.46, 0.13, 0.17, 1.53, 0.17, -0.17, -1.53, -0.17, 0.15, 1.43, 0.12], "structure": {"cell_A": [[3.631, 0.0, 0.0], [0.0, 21.881, 0.0], [0.0, 0.0, 53.76]], "symbols": "N Sr Ce N N Sr Ce N N Sr Ce N N Sr Ce N N Sr Ce N N Sr Ce N N Sr Ce N N Sr Ce N N Sr Ce N N Sr Ce N N Sr Ce N N Sr Ce N N Sr Ce N N Sr Ce N N Sr Ce N N Sr Ce N N Sr Ce N N Sr Ce N N Sr Ce N N Sr Ce N N Sr Ce N N Sr Ce N N Sr Ce N N Sr Ce N N Sr Ce N N Sr Ce N N Sr Ce N Br Ni Br Br Ni Br Br Ni Br Br Ni Br Br Ni Br Br Ni Br Br Ni Br Br Ni Br Br Ni Br Br Ni Br Br Ni Br Br Ni Br Br Ni Br Br Ni Br Br Ni Br Br Ni Br Br Ni Br Br Ni Br Br Ni Br Br Ni Br Br Ni Br", "substrate_atoms": 108, "positions_from_the_learned_potential_A": [[1.81, 2.22, 7.54], [3.63, 0.12, 7.42], [0.01, 3.73, 7.58], [1.8, 5.39, 7.74], [0.01, 3.94, 9.88], [1.82, 1.91, 10.08], [1.81, 5.59, 10.04], [3.63, 7.19, 10.18], [1.82, 5.77, 12.48], [3.63, 3.74, 12.62], [3.63, 0.09, 12.62], [1.82, 1.71, 12.77], [3.63, 0.28, 15.05], [1.82, 5.55, 15.19], [1.82, 1.9, 15.19], [3.63, 3.52, 15.34], [1.82, 2.09, 17.62], [3.63, 0.06, 17.77], [3.63, 3.71, 17.77], [1.82, 5.32, 17.91], [3.63, 3.9, 20.2], [1.82, 1.87, 20.34], [1.82, 5.52, 20.34], [3.63, 7.13, 20.49], [1.82, 5.71, 22.77], [3.63, 3.68, 22.91], [3.63, 0.03, 22.91], [1.82, 1.65, 23.06], [0.0, 0.22, 25.32], [1.82, 5.5, 25.46], [1.82, 1.83, 25.5], [3.62, 3.46, 25.64], [1.82, 2.01, 27.78], [0.0, 21.88, 28.17], [3.63, 3.67, 27.98], [1.78, 5.14, 27.96], [1.81, 9.52, 7.54], [3.63, 7.42, 7.42], [0.01, 11.02, 7.58], [1.8, 12.68, 7.74], [0.01, 11.23, 9.88], [1.82, 9.21, 10.08], [1.81, 12.89, 10.04], [3.63, 14.48, 10.18], [1.82, 13.06, 12.48], [3.63, 11.03, 12.62], [3.63, 7.39, 12.62], [1.82, 9.0, 12.77], [3.63, 7.58, 15.05], [1.82, 12.84, 15.19], [1.82, 9.19, 15.19], [3.63, 10.81, 15.34], [1.82, 9.39, 17.62], [3.63, 7.35, 17.77], [3.63, 11.0, 17.77], [1.82, 12.62, 17.91], [3.63, 11.19, 20.2], [1.82, 9.16, 20.34], [1.82, 12.81, 20.34], [3.63, 14.43, 20.49], [1.82, 13.0, 22.77], [3.63, 10.97, 22.91], [3.63, 7.32, 22.91], [1.82, 8.94, 23.06], [0.0, 7.51, 25.33], [1.82, 12.8, 25.47], [1.82, 9.12, 25.51], [0.01, 10.76, 25.67], [1.83, 9.3, 27.78], [0.01, 7.29, 28.17], [0.02, 10.97, 28.01], [1.71, 12.46, 27.96], [1.81, 16.81, 7.54], [3.63, 14.71, 7.42], [0.01, 18.31, 7.58], [1.8, 19.97, 7.74], [0.01, 18.52, 9.88], [1.82, 16.5, 10.08], [1.81, 20.18, 10.04], [3.63, 21.77, 10.18], [1.82, 20.36, 12.48], [3.63, 18.33, 12.62], [3.63, 14.68, 12.62], [1.82, 16.29, 12.77], [3.63, 14.87, 15.05], [1.82, 20.13, 15.19], [1.82, 16.49, 15.19], [3.63, 18.1, 15.34], [1.82, 16.68, 17.62], [3.63, 14.65, 17.77], [3.63, 18.3, 17.77], [1.82, 19.91, 17.91], [3.63, 18.49, 20.2], [1.82, 16.46, 20.34], [1.82, 20.1, 20.34], [3.63, 21.72, 20.49], [1.82, 20.3, 22.77], [3.63, 18.26, 22.91], [3.63, 14.62, 22.91], [1.82, 16.23, 23.06], [0.0, 14.81, 25.33], [1.82, 20.1, 25.46], [1.81, 16.42, 25.5], [3.63, 18.06, 25.65], [1.83, 16.62, 27.77], [3.62, 14.59, 28.17], [3.63, 18.28, 27.98], [1.8, 19.76, 27.95], [1.69, 19.9, 46.34], [3.42, 18.86, 44.91], [1.52, 17.82, 43.48], [3.42, 18.86, 40.23], [1.52, 17.82, 38.8], [1.69, 19.9, 37.38], [1.52, 17.82, 34.12], [1.69, 19.9, 32.7], [3.42, 18.86, 31.27], [3.25, 16.78, 46.34], [1.35, 15.73, 44.91], [3.08, 14.69, 43.48], [1.35, 15.73, 40.23], [3.08, 14.69, 38.8], [3.25, 16.78, 37.38], [3.08, 14.69, 34.12], [3.25, 16.78, 32.7], [1.35, 15.73, 31.27], [1.18, 13.65, 46.34], [2.9, 12.61, 44.91], [1.0, 11.57, 43.48], [2.9, 12.61, 40.23], [1.0, 11.57, 38.8], [1.18, 13.65, 37.38], [1.0, 11.57, 34.12], [1.18, 13.65, 32.7], [2.9, 12.61, 31.27], [2.73, 10.52, 46.34], [0.83, 9.48, 44.91], [2.56, 8.44, 43.48], [0.83, 9.48, 40.23], [2.56, 8.44, 38.8], [2.73, 10.52, 37.38], [2.56, 8.44, 34.12], [2.73, 10.52, 32.7], [0.83, 9.48, 31.27], [0.66, 7.4, 46.34], [2.39, 6.36, 44.91], [0.48, 5.31, 43.48], [2.39, 6.36, 40.23], [0.48, 5.31, 38.8], [0.66, 7.4, 37.38], [0.48, 5.31, 34.12], [0.66, 7.4, 32.7], [2.39, 6.36, 31.27], [2.21, 4.27, 46.34], [0.31, 3.23, 44.91], [2.04, 2.19, 43.48], [0.31, 3.23, 40.23], [2.04, 2.19, 38.8], [2.21, 4.27, 37.38], [2.04, 2.19, 34.12], [2.21, 4.27, 32.7], [0.31, 3.23, 31.27], [0.14, 1.15, 46.34], [1.87, 0.1, 44.91], [3.6, 20.94, 43.48], [1.87, 0.1, 40.23], [3.6, 20.94, 38.8], [0.14, 1.15, 37.38], [3.6, 20.94, 34.12], [0.14, 1.15, 32.7], [1.87, 0.1, 31.27]], "relaxed_positions_A": [[1.81, 2.22, 7.54], [3.63, 0.12, 7.42], [0.01, 3.73, 7.58], [1.8, 5.39, 7.74], [0.01, 3.94, 9.88], [1.82, 1.91, 10.08], [1.81, 5.59, 10.04], [3.63, 7.19, 10.18], [1.82, 5.77, 12.48], [3.63, 3.74, 12.62], [3.63, 0.09, 12.62], [1.82, 1.71, 12.77], [3.63, 0.28, 15.05], [1.82, 5.55, 15.19], [1.82, 1.9, 15.19], [3.63, 3.52, 15.34], [1.82, 2.09, 17.62], [3.63, 0.06, 17.77], [3.63, 3.71, 17.77], [1.82, 5.32, 17.91], [3.63, 3.9, 20.2], [1.82, 1.87, 20.34], [1.82, 5.52, 20.34], [3.63, 7.13, 20.49], [1.82, 5.71, 22.77], [3.63, 3.68, 22.91], [3.63, 0.03, 22.91], [1.82, 1.65, 23.06], [0.0, 0.22, 25.32], [1.82, 5.5, 25.48], [1.82, 1.81, 25.51], [3.63, 3.46, 25.66], [1.82, 2.01, 27.78], [0.01, 21.89, 28.26], [3.63, 3.67, 27.98], [1.77, 5.15, 27.96], [1.81, 9.52, 7.54], [3.63, 7.42, 7.42], [0.01, 11.02, 7.58], [1.8, 12.68, 7.74], [0.01, 11.23, 9.88], [1.82, 9.21, 10.08], [1.81, 12.89, 10.04], [3.63, 14.48, 10.18], [1.82, 13.06, 12.48], [3.63, 11.03, 12.62], [3.63, 7.39, 12.62], [1.82, 9.0, 12.77], [3.63, 7.58, 15.05], [1.82, 12.84, 15.19], [1.82, 9.19, 15.19], [3.63, 10.81, 15.34], [1.82, 9.39, 17.62], [3.63, 7.35, 17.77], [3.63, 11.0, 17.77], [1.82, 12.62, 17.91], [3.63, 11.19, 20.2], [1.82, 9.16, 20.34], [1.82, 12.81, 20.34], [3.63, 14.43, 20.49], [1.82, 13.0, 22.77], [3.63, 10.97, 22.91], [3.63, 7.32, 22.91], [1.82, 8.94, 23.06], [0.01, 7.51, 25.33], [1.81, 12.8, 25.49], [1.82, 9.11, 25.51], [-0.0, 10.75, 25.69], [1.85, 9.3, 27.79], [0.04, 7.3, 28.25], [-0.0, 10.96, 28.0], [1.71, 12.46, 27.97], [1.81, 16.81, 7.54], [3.63, 14.71, 7.42], [0.01, 18.31, 7.58], [1.8, 19.97, 7.74], [0.01, 18.52, 9.88], [1.82, 16.5, 10.08], [1.81, 20.18, 10.04], [3.63, 21.77, 10.18], [1.82, 20.36, 12.48], [3.63, 18.33, 12.62], [3.63, 14.68, 12.62], [1.82, 16.29, 12.77], [3.63, 14.87, 15.05], [1.82, 20.13, 15.19], [1.82, 16.49, 15.19], [3.63, 18.1, 15.34], [1.82, 16.68, 17.62], [3.63, 14.65, 17.77], [3.63, 18.3, 17.77], [1.82, 19.91, 17.91], [3.63, 18.49, 20.2], [1.82, 16.46, 20.34], [1.82, 20.1, 20.34], [3.63, 21.72, 20.49], [1.82, 20.3, 22.77], [3.63, 18.26, 22.91], [3.63, 14.62, 22.91], [1.82, 16.23, 23.06], [-0.0, 14.8, 25.33], [1.82, 20.1, 25.48], [1.81, 16.4, 25.51], [3.63, 18.05, 25.66], [1.82, 16.61, 27.78], [3.61, 14.6, 28.26], [3.63, 18.27, 27.98], [1.8, 19.75, 27.96], [1.79, 19.9, 46.31], [3.52, 18.86, 44.88], [1.62, 17.82, 43.46], [3.52, 18.86, 40.2], [1.62, 17.82, 38.78], [1.79, 19.9, 37.35], [1.51, 17.82, 34.1], [1.68, 19.88, 32.67], [3.44, 18.83, 31.23], [3.34, 16.77, 46.31], [1.44, 15.73, 44.88], [3.17, 14.69, 43.46], [1.44, 15.73, 40.2], [3.17, 14.69, 38.78], [3.34, 16.77, 37.35], [3.05, 14.69, 34.1], [3.26, 16.77, 32.71], [1.33, 15.69, 31.2], [1.27, 13.65, 46.31], [3.0, 12.61, 44.88], [1.1, 11.56, 43.46], [3.0, 12.61, 40.2], [1.1, 11.56, 38.78], [1.27, 13.65, 37.35], [0.99, 11.57, 34.11], [1.18, 13.64, 32.71], [2.96, 12.62, 31.23], [2.83, 10.52, 46.31], [0.92, 9.48, 44.88], [2.65, 8.44, 43.46], [0.92, 9.48, 40.2], [2.65, 8.44, 38.78], [2.83, 10.52, 37.35], [2.52, 8.45, 34.11], [2.74, 10.53, 32.71], [0.81, 9.5, 31.21], [0.75, 7.4, 46.31], [2.48, 6.35, 44.88], [0.58, 5.31, 43.46], [2.48, 6.35, 40.2], [0.58, 5.31, 38.78], [0.75, 7.4, 37.35], [0.47, 5.33, 34.09], [0.65, 7.42, 32.71], [2.4, 6.39, 31.22], [2.31, 4.27, 46.31], [0.4, 3.23, 44.88], [2.13, 2.19, 43.46], [0.4, 3.23, 40.2], [2.13, 2.19, 38.78], [2.31, 4.27, 37.35], [2.03, 2.19, 34.09], [2.22, 4.28, 32.69], [0.32, 3.23, 31.22], [0.23, 1.14, 46.31], [1.96, 0.1, 44.88], [3.69, 20.94, 43.46], [1.96, 0.1, 40.2], [3.69, 20.94, 38.78], [0.23, 1.14, 37.35], [3.57, 20.95, 34.06], [0.14, 1.16, 32.69], [1.85, 0.07, 31.17]], "largest_force_eV_per_A": 0.066}, "notes_on_the_results": {"warnings": ["The joined cell has next to no gap in r²SCAN, so the offsets depend on how the states there are filled."]}, "run_times": ["structure search with the learned potential PET-MAD and D3 (171 atoms): 109 s on 16 vCPUs (AMD EPYC).", "r²SCAN+rVV10 potentials and edges of a bulk crystal in our DFT code (4 atoms): 7 s on 16 vCPUs (AMD EPYC).", "HSE06 band edges of a bulk crystal in our DFT code (4 atoms): 21 s on 16 vCPUs (AMD EPYC).", "r²SCAN+rVV10 potentials and edges of a bulk crystal in our DFT code (6 atoms): 11 s on 16 vCPUs (Intel Xeon).", "HSE06 band edges of a bulk crystal in our DFT code (6 atoms): 20 s on 16 vCPUs (Intel Xeon).", "r²SCAN+rVV10 relaxation of a slab in our DFT code, 2 runs (171 atoms): 8,763 to 12,450 s each on 60 vCPUs (Intel Xeon).", "r²SCAN+rVV10 single point of a slab in our DFT code (171 atoms): 4,100 s on 60 vCPUs (Intel Xeon).", "r²SCAN+rVV10 relaxation of a slab in our DFT code (108 atoms): 4,422 s on 16 vCPUs (Intel Xeon).", "r²SCAN+rVV10 single point of a slab in our DFT code (108 atoms): 1,131 s on 16 vCPUs (Intel Xeon).", "r²SCAN+rVV10 relaxation of a slab in our DFT code (63 atoms): 249 s on 16 vCPUs (Intel Xeon).", "r²SCAN+rVV10 single point of a slab in our DFT code (63 atoms): 153 s on 16 vCPUs (Intel Xeon)."]}